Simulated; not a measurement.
{"formula": "La2ZnSe4", "space_group": "Fd-3m", "property": "effective masses", "method": {"name": "r²SCAN+rVV10 without spin–orbit coupling or phonons, as the bare bands' conductivity masses, averaged over each edge's carriers at 300 K", "program": "The DFT code and BoltzTraP2 26.3.1", "known_error": "In our tests against HSE06 with spin–orbit coupling, r²SCAN's mean masses were 8% off for the electrons of 12 semiconductors and 13% off for the holes of nine, which were mostly too light."}, "notes": ["The distance to the next band is the least at one k-point, among the states within 0.1 eV of the edge.", "Spin–orbit coupling splits a degenerate valence top, and in our tests on nine cubic crystals made the holes' density-of-states mass 1.8 times lighter."], "caution": "The crystal's structure or ground state is in some doubt; see the notes after the results.", "structure": {"origin_choice": 2, "cell": {"a": 11.884}, "sites": [["La", "16c", 0, 0, 0], ["Zn", "8b", 0.375, 0.375, 0.375], ["Se", "32e", 0.2525, 0.2525, 0.2525]], "relaxed_in": "r²SCAN+rVV10", "starting_structure": "a guess, made by putting other elements into a known structure and scaling its cell"}, "values": {"electron_mass_mₑ": 0.24, "electron_density_of_states_mass_mₑ": 0.23, "effective_density_of_conduction_states_at_300_K_per_cm3": 2.8e+18, "conduction_bottom_at": "Γ", "distance_to_the_next_conduction_band_eV": 1.55, "hole_mass_mₑ": 1.4, "hole_density_of_states_mass_mₑ": 3.3, "effective_density_of_valence_states_at_300_K_per_cm3": 1.5e+20, "valence_top_at": "Γ", "distance_to_the_next_valence_band_eV": 0.0}, "ground_state": {"method": "r²SCAN+rVV10", "program": "dft", "energy_above_hull_meV_per_atom": 192, "magnetic_order": "none"}, "notes_on_the_results": {"notes": ["Three bands meet at the valence top.", "The remaining notes are on the crystal's structure and ground state.", "At its size, the gap in r²SCAN+rVV10 is typically 20 to 40% too narrow, by our tests, and can be under half the real one."]}, "run_times": {"this_property": ["r²SCAN+rVV10 single point with band energies (14 atoms, 4×4×4 k-mesh, bands at 10 k-points): 20 s on 4 vCPUs (AMD EPYC).", "r²SCAN+rVV10 single point with band energies, 5 runs (14 atoms, 4×4×4 k-mesh): from 13 s (bands at 43 k-points) to 57 s (bands at 320 k-points) on 16 vCPUs (AMD EPYC), summing to 2.5 min.", "BoltzTraP2, band interpolation and Boltzmann transport (14 atoms, 7 bands, 248 irreducible k-points): 7 s on 4 vCPUs (Intel Xeon).", "Together these used 42 vCPU-minutes."]}}